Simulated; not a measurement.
{"reaction": "HfCpCl3 + Si(OCH3)(OSiH3)3 → Hf(OSi(OSiH3)3)CpCl2 + CH3Cl", "site": "Si(OCH3)(OSiH3)3 stands for a methoxy group. The surface is silica.", "what": "Exchange. It breaks Hf–Cl and C–O, and makes Hf–O and C–Cl.", "abbreviations": {"Cp": "cyclopentadienyl, C5H5"}, "about": "In area-selective deposition, unwanted growth often starts at a few sites or flaws of the surface that should stay bare. This is one first reaction at such a site, of a precursor, a fragment of one, an inhibitor, a co-reactant or a by-product. The second reactant is a small molecule that stands for one site of a surface, and its other groups only cap the bonds that would go on into the solid. It's free in the gas, so it lacks the solid's stiffness, crowding and neighbouring sites, and a cap that bends round and binds can set a value or a trend. Each molecule is taken as a monomer, though some dimerise, as many of Al's do. The entropies and rates are those of two free molecules, so they don't give a chance of sticking to a surface. The reaction was listed by rule, so the same pair may react faster in another way, and its molecules may never have been made. A complex may be held by a cap, and needn't be the lowest. Formulas show which atoms were joined at the start, and no multiple bonds.", "method": {"program": "PySCF 2.15.1, in Gaussian basis sets with density fitting. Elements beyond Kr have scalar-relativistic core potentials, and lighter ones no relativity.", "search": "The learned potential OrbMol-v2 searched each molecule's shapes, conformers and spins. It sought the path from random guesses with the bonds half made, and by drawing the free molecules together, and followed each saddle down on both sides. Isomers of one complex are taken to interconvert freely.", "structures": "The lowest few forms of each molecule and the lowest path's saddles were relaxed in ωB97X-D3(BJ), in def2-TZVP with def2-SVP on C and H. So were that path's intermediates, and the reactants' complex and the deepest one where the potential binds them by over 34 kJ/mol, in one whole spin. That functional also gave the harmonic vibrations (by finite differences), the dipoles, the Mayer bond orders and the Hirshfeld charges, whose free atoms are spherical, spin-restricted Hartree–Fock ones.", "energies": "Single points on those structures in def2-TZVPD, with no counterpoise correction. ωB97M-V is the main method, and each molecule has the spin that is lowest in it. Open shells are unrestricted, and so is a singlet saddle, pair's complex or molecule with a partly filled d shell, where ωB97X-D3(BJ) finds that lower. Those states were tested for stability only in that functional, from which the others start. The d⁰ molecules of Cr, Ru and Os were tested too, unless a doubt says otherwise, but are taken as open shells only where all four functionals prefer that by 8 kJ/mol or more, since exact exchange favours it. Other singlet molecules are restricted and untested. r²SCAN has no exact exchange, and usually puts barriers too low. Spin–orbit coupling is left out, but for the levels of free O, OH and halogen atoms, which are from separate first-order PBE0 runs in our DFT code.", "thermal_terms": "Ideal gases at 1 bar, of rigid rotors with unscaled harmonic vibrations, each in one conformer. The entropy of modes under about 100 cm⁻¹ is damped by Grimme's formula. All the methods share these terms.", "rates": "Transition-state theory from the free reactants over each saddle, with Eckart's tunnelling. That is in series with their meeting, as hard spheres 5 Å across, and with the products' parting, by detailed balance with such a meeting (or for a single product, with its falling apart at kT/h). They're forward rates, in the limit of high pressure, with any complex in a steady state. An error of 10 kJ/mol changes one eightfold at 300 °C. The shared entropies' error can be tenfold too, and isn't in the spread."}, "known_errors": ["Against measurements on small molecules, ωB97M-V missed three of our five marks. Its reaction enthalpies are off by 7 kJ/mol on average (8%) in 27 cases with no transition metal, which passed, and by 20 (24%) in 14 with one, which missed. Its 16 rates of abstraction are off threefold on average, which passed. Its 12 other rates are off twentyfold, and their changes between like cases by 106%, which missed. The worst are its only two of transition metals: Ti(NMe2)4 with NH3 is ten million times too slow, for no known reason, and Fe(CO)4 with H2, which changes spin, 20,000 times too fast. Its 20 activation energies are off by 7 kJ/mol (42%), which missed. In that order CCSD(T), which lacks that Ti case, is off by 6%, 16%, elevenfold, eightfold and 21%. Four more cases have no calculated rate. Nearly all the rates are of silanes and germanes, and none is of Mo, W, Ru, Rh or Ir, nor of an exchange between centres, a silylation, an addition to an oxo or a transfer of O.", "In 47 random cases with a rate, most of them small, a separate search from other random starts gave one over ten times higher in 1 (2%), by 300,000 times, and over ten times lower in 2.", "DFT refines only the potential's lowest saddle for a stage, unless that fails. ", "No site's model was checked against a measurement on a surface. So a small difference between two sites may be chance."], "molecules": {"HfCpCl3": {"spin": "singlet", "reacting_bonds": ["Hf–Cl 2.35 Å, order 1.10"], "charges_e": ["Hf +0.56"], "dipole_D": 4.32, "symmetry_number": 1}, "Si(OCH3)(OSiH3)3": {"spin": "singlet", "reacting_bonds": ["C–O 1.42 Å, order 0.87"], "charges_e": ["C -0.02"], "dipole_D": 1.13, "symmetry_number": 1}, "Hf(OSi(OSiH3)3)CpCl2": {"spin": "singlet", "reacting_bonds": ["Hf–O 1.94 Å, order 0.99"], "charges_e": ["Hf +0.64"], "dipole_D": 3.21, "symmetry_number": 1}, "CH3Cl": {"spin": "singlet", "reacting_bonds": ["C–Cl 1.77 Å, order 0.97"], "charges_e": ["C -0.08"], "dipole_D": 1.95, "symmetry_number": 3}}, "reaction_enthalpy_at_298_K_kJ_mol": {"ωB97M-V": -33.7, "PW6B95-D3(BJ)": -35.2, "PBE0-D3(BJ)": -31.0, "r²SCAN-D4": -28.8, "range": "6.4 kJ/mol, 20% of their mean size", "signs": "agree"}, "of_which_zero_point_kJ_mol": -3.2, "reaction_entropy_at_298_K_J_mol_K": -48.9, "ωB97M-V_reaction_free_energy_at_1_bar_kJ_mol": {"100 °C": -15.2, "200 °C": -10.0, "300 °C": -4.8, "400 °C": 0.5}, "paths": [{"whole_spin": "singlet", "tries": 224, "path": "The lowest found. A lower one may exist.", "stages": [{"saddle_between": "the reactants' complex and the products' complex, by descents on the potential, whose saddle is like this one", "imaginary_mode_cm-1": "597i", "enthalpy_over_the_free_reactants_at_298_K_kJ_mol": {"ωB97M-V": 171.4, "PW6B95-D3(BJ)": 164.2, "PBE0-D3(BJ)": 180.4, "r²SCAN-D4": 166.4, "range": "16.2 kJ/mol, 9% of their mean size", "signs": "agree"}, "of_which_zero_point_kJ_mol": -0.5, "entropy_at_298_K_J_mol_K": -247.0, "parting": ["Hf–Cl 2.53 Å, order 0.62", "C–O 2.16 Å, order 0.26"], "forming": ["Hf–O 2.10 Å, order 0.56", "C–Cl 2.54 Å, order 0.36"], "charge_on_the_first_reactants_atoms_e": -0.05, "structure_Å": "Hf 0.00 0.00 0.00; C 0.81 -1.10 2.08; H 1.85 -0.94 2.36; C -0.29 -0.30 2.46; H -0.25 0.60 3.07; C -1.45 -0.82 1.83; H -2.45 -0.40 1.89; C -1.06 -1.96 1.08; H -1.72 -2.57 0.46; C 0.34 -2.13 1.23; H 0.95 -2.89 0.74; Cl -0.49 2.29 0.46; Cl -2.16 0.06 -1.31; Cl 2.37 0.55 -0.18; C -1.11 -1.00 -3.36; H -0.62 -0.09 -3.70; H -2.20 -1.02 -3.39; H -0.61 -1.95 -3.51; O 0.35 -1.08 -1.77; Si 1.71 -1.78 -2.33; O 2.57 -0.74 -3.22; Si 2.63 0.88 -3.50; H 3.78 1.51 -2.82; H 1.35 1.51 -3.09; H 2.78 1.05 -4.97; O 2.61 -2.50 -1.19; Si 4.05 -2.29 -0.42; H 3.81 -2.05 1.02; H 4.84 -1.19 -1.03; H 4.80 -3.57 -0.58; O 1.21 -2.98 -3.33; Si 1.87 -4.47 -3.59; H 3.34 -4.37 -3.73; H 1.54 -5.38 -2.47; H 1.28 -5.00 -4.84"}], "lowest_complexes_found": [{"what": "the reactants' complex", "enthalpy_over_the_free_reactants_at_298_K_kJ_mol": {"ωB97M-V": -75.4, "PW6B95-D3(BJ)": -82.1, "PBE0-D3(BJ)": -58.0, "r²SCAN-D4": -52.3, "range": "29.8 kJ/mol, 45% of their mean size", "signs": "agree"}, "entropy_at_298_K_J_mol_K": -265.3, "parting": ["Hf–Cl 2.48 Å, order 0.92", "C–O 1.44 Å, order 0.83"], "forming": ["Hf–O 2.34 Å, order 0.27", "C–Cl 3.44 Å, order 0.00"], "other_bonds_between_the_two": ["Hf–O 2.36 Å, order 0.24"], "charge_on_the_first_reactants_atoms_e": -0.15}]}], "rates": {"°C": [100, 200, 300, 400], "log10_rate_constant_cm3_per_molecule_and_s": {"ωB97M-V": [-43.1, -37.8, -34.2, -31.7], "PW6B95-D3(BJ)": [-42.1, -37.0, -33.6, -31.1], "PBE0-D3(BJ)": [-44.4, -38.8, -35.1, -32.4], "r²SCAN-D4": [-42.4, -37.2, -33.8, -31.3], "range": [2.3, 1.8, 1.5, 1.3]}, "ωB97M-V_log10_chance_per_collision": [-33.4, -28.1, -24.6, -22.1], "ωB97M-V_limited_at_300_°C_by": "a saddle", "ωB97M-V_tunnelling_factor_at_the_highest_saddle": [1.3, 1.2, 1.1, 1.1]}, "run_times": ["search over shapes, conformers and spins, with the learned potential OrbMol-v2, 3 runs (5 to 21 atoms): 14 to 102 s each on 4 vCPUs (AMD EPYC).", "ωB97X-D3(BJ) relaxations and vibrations, and single points in four functionals, in PySCF (14 atoms): 1,043 s on 8 vCPUs (AMD EPYC).", "ωB97X-D3(BJ) relaxations and vibrations, and single points in four functionals, in PySCF (21 atoms): 1,387 s on 16 vCPUs (AMD EPYC).", "search over shapes, conformers and spins, with the learned potential OrbMol-v2 (30 atoms): 240 s on 16 vCPUs (AMD EPYC).", "ωB97X-D3(BJ) relaxations and vibrations, and single points in four functionals, in PySCF (30 atoms): 5,739 s on 32 vCPUs (AMD EPYC).", "ωB97X-D3(BJ) relaxations and vibrations, and single points in four functionals, in PySCF (5 atoms): 38 s on 4 vCPUs (AMD EPYC).", "search for a reaction's path, with the learned potential OrbMol-v2, 2 runs (35 atoms): 1,495 to 2,476 s each on 16 vCPUs (AMD EPYC, Intel Xeon).", "ωB97X-D3(BJ) saddle search and vibrations, and single points in four functionals, in PySCF (35 atoms): 9,992 s on 32 vCPUs (Intel Xeon).", "ωB97X-D3(BJ) relaxation of a complex, its vibrations, and single points in four functionals, in PySCF (35 atoms): 13,133 s on 32 vCPUs (AMD EPYC)."]}